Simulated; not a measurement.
{"formula": "Ti6NiGe2", "space_group": "P-62m", "property": "plasma frequency and Fermi velocity", "method": {"name": "r²SCAN", "program": "The DFT code and BoltzTraP2 26.3.1", "known_error": "In our tests on 28 metals, its plasma frequencies missed the measured ones by 13% in the median and were mostly too high, most of all in the magnets Fe and FeSn, at 1.7 and 2.6 times the measured."}, "notes": ["BoltzTraP2 interpolated the bands from 861 irreducible k-points. The sums over the Fermi surface are at 300 K, without spin–orbit coupling, averaged over magnetic domains. The plasma frequency is Drude's, unscreened. All electrons are taken to have one mean free path λ, which isn't calculated. Correlations that make electrons heavier are left out.", "These are the figures of the magnetic order that is given, and can change much with that order.", "The remaining notes are on the crystal's structure and ground state.", "r²SCAN can give a metal moments that are too large, or that the real one lacks, and can choose the wrong order."], "structure": {"cell": {"a": 7.081, "c": 3.27}, "sites": [["Ti", "3f", 0.4045, 0, 0], ["Ti", "3g", 0.7469, 0, 0.5], ["Ni", "1a", 0, 0, 0], ["Ge", "2d", "1/3", "2/3", 0.5]], "relaxed_in": "r²SCAN", "starting_structure": "a guess, made by putting other elements into a known structure and scaling its cell"}, "values": {"plasma_frequency_eV": 1.49, "rms_fermi_velocity_1e5_m_per_s": 1.51, "resistivity_times_mean_free_path_1e-16_ohm_m2": 38.7, "lowest_plasma_frequency_eV": 1.32, "highest_plasma_frequency_eV": 1.78, "resistivity_times_mean_free_path_along_best_axis_1e-16_ohm_m2": 26.7, "resistivity_times_mean_free_path_along_worst_axis_1e-16_ohm_m2": 50.0}, "ground_state": {"method": "r²SCAN", "program": "dft", "energy_above_hull_meV_per_atom": 0, "magnetic_order": "antiferromagnetic"}, "notes_on_the_results": {"notes": ["The plasma frequency is 1.32 eV in the ab plane and 1.78 along c, with a root mean square of 1.49. On their own k-mesh, these sums have 0.59 states per eV and atom at the Fermi level.", "The resistivity times λ is 50.0 × 10⁻¹⁶ Ω m² in the ab plane and 26.7 along c, with a harmonic mean of 38.7."]}, "run_times": {"this_property": ["r²SCAN single point with band energies, 8 runs (18 atoms, 512 k-points, spin-polarised): from 2.1 min (bands at 129 k-points) to 3.9 min (bands at 431 k-points) on 16 vCPUs, summing to 27 min.", "BoltzTraP2, band interpolation and Boltzmann transport, 4 runs (18 atoms): from 5 s (24 bands, 48 irreducible k-points) to 12 s (26 bands, 861 irreducible k-points) on 4 vCPUs (AMD EPYC), summing to 32 s.", "Together these used 7.2 vCPU-hours."]}}